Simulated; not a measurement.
{"property": "nucleation of a metal on a surface: a small cluster, flat against heaped", "metal": "Al", "atoms": 4, "substrate": "bare GaAs(110)", "series": ["Al clusters on bare GaAs(110), by the number of atoms", "Clusters of 4 atoms on bare GaAs(110), by the metal", "Clusters of 4 Al atoms, by the substrate"], "slab": "The slab was cut from the bulk crystal, with 5 atomic layers and a bare, relaxed back. The lowest 2 are held. Its cell has 60 atoms.", "method": "Plane-wave PAW DFT, with a dipole correction, a 2×2 k-mesh shifted off Γ and 0.03 eV of Gaussian smearing, from which the energies are extrapolated to none. r²SCAN+rVV10 (cutoff 450 eV) chose the structures. PBEsol (420 eV) and rev-vdW-DF2 (420 eV) relaxed those again wherever they give a value, with no wider search. All are on r²SCAN+rVV10's lattice. HSE06+D3(BJ) (420 eV) gives single points on r²SCAN+rVV10's structures. In the DFT code each final energy had a search for lower electronic states with collinear spins, which doesn't try every magnetic order. There is no spin–orbit, zero-point or thermal term, and no vibrations were calculated. The free atom is in each method's lowest state, which needn't be the real atom's.", "search": "The learned potentials PET-MAD-S v1.6.0 and PET-OMat-S v1.0.0 (with D3) and a third one relaxed 450 random, grown and altered starts, and any that split or came within 4.3 Å of its periodic image was dropped. r²SCAN+rVV10 at 450 eV on a 1×1 k-mesh shifted off Γ began to relax 20 of their low structures, and went on with 3, of which 2 had the full settings. A potential also chose some of the relaxations' steps, but every structure here ends on DFT's own forces (at most 0.06 eV/Å, or 0.08 in the other relaxed methods).", "definitions": "A cluster is heaped if an atom sits on top of others, or stands over 1.2 Å above one and clearly further from the slab, so an upright one counts. Any other is called flat, and can be tilted, puckered or even three-dimensional. Either may be a saddle. One under which a bond of the slab has parted counts apart, as reacted. Reactions, alloying and defects weren't searched for. But for their difference, the energies are of the lower of flat and heaped, and a positive binding is a gain.", "known_errors": "This method missed our own marks against measurements. In r²SCAN+rVV10, dimers' binding on metals had a median error of 47% (0.09 eV; always guessing the measured median gives 34%), too strong in 6 of 14, with the right sign in 10 of 11 changes over 0.1 eV. Lone atoms' binding, nearly all on metals, had a median error of 26% (0.53 eV; always guessing the measured median gives 15%), too strong in 21 of 26, with the right sign in 48 of 62 changes over 0.1 eV. Whether the flat cluster of six is the lower gave the observed wetting in 50 of 59 pairs, and wrongly said 'wets' in 9 and 'does not wet' in 0, while guessing that metals alone are wetted gets 50. No nitride, silica or passivated face was among these. A search of twice the effort from another seed, on 25 random pairs of this sort, ended over 0.1 eV lower for 8 of 129 structures and as much higher for 1 (by at most 1.2 eV, or 11% of that one's binding against free atoms). It found 6 forms that the first hadn't, and missed 3. With a denser mesh (and a metal one layer thicker) or a wider sheet, the binding per atom of 12 clusters of four against free atoms moved by at most 0.09 eV (2%). Heaped less flat moved by at most 0.11 eV (10% of its mean size), but for one case whose new search missed the lowest heap, by 2.0 eV.", "doubts": ["Some of these results are doubtful; see the notes after them."], "note": "Its flat form's atoms differ in height by 1.1 Å, so that form isn't a level layer. Its heaped form reaches 1.4 Å deeper than the flat one, into the surface or a hollow of it, and so isn't a mound on top.", "energies_eV": {"heaped less flat, for the whole cluster (positive if flat is lower)": {"r²SCAN+rVV10": 0.3, "PBEsol": 0.01, "rev-vdW-DF2": 0.09, "HSE06+D3(BJ)": 0.01}, "binding per atom, against lone adatoms": {"r²SCAN+rVV10": 0.68, "PBEsol": 0.54, "rev-vdW-DF2": 0.57, "HSE06+D3(BJ)": 0.71}, "binding of the last atom, against a lone adatom": {"r²SCAN+rVV10": 1.29, "PBEsol": 1.05, "rev-vdW-DF2": 1.02}, "energy per atom over the bulk metal": {"r²SCAN+rVV10": 0.76, "PBEsol": 0.75, "rev-vdW-DF2": 0.61}, "binding per atom, against free atoms": {"r²SCAN+rVV10": 2.98, "PBEsol": 3.06, "rev-vdW-DF2": 2.74, "HSE06+D3(BJ)": 3.01}, "binding against two clusters, of 2 and 2 atoms": {"r²SCAN+rVV10": 1.57, "PBEsol": 1.26, "rev-vdW-DF2": 1.19, "HSE06+D3(BJ)": 1.58}}, "agreement_on_the_sign": {"heaped less flat, for the whole cluster (positive if flat is lower)": "too close to tell, as a value is within 0.05 eV of zero", "binding per atom, against lone adatoms": "all 4 methods agree"}, "structures_in_r²SCAN+rVV10": {"surface_cell_ang": [[11.98, 0.0], [0.0, 11.3]], "flat": {"shape": "three-dimensional", "raised_atoms": 0, "distances_between_neighbours_ang": [2.55, 2.55, 2.62], "each_atom's_nearest_in_the_slab_ang": ["Ga 2.75", "Ga 2.58, As 2.61", "As 2.51, As 2.51, Ga 2.54", "Ga 2.58, As 2.61"], "heights_over_the_clean_slab's_highest_atom_but_H_ang": [2.27, 1.11, 1.47, 1.11], "largest_move_of_a_slab_atom_but_H_ang": 0.89, "bader_charge_e": 2.96, "atoms'_Hirshfeld_moments_muB": [0.0, 0.0, 0.0, 0.0], "moment_of_the_cell_muB": 0.0, "highest_filled_and_lowest_empty_level_on_the_mesh_from_the_vacuum_eV": [-4.84, -3.57], "binding_within_the_cluster_lifted_off_and_frozen_eV": 5.45, "binding_of_that_frozen_cluster_to_the_slab_eV": 6.47, "distance_to_its_periodic_image_ang": 7.6, "atoms_from_its_middle_ang": ["Al 0.00 -0.34 0.78", "Al 2.20 -0.91 -0.38", "Al 0.00 2.16 -0.02", "Al -2.20 -0.91 -0.38"], "nearest_slab_atoms_ang": ["As -1.89 2.19 -1.67", "As 1.89 2.19 -1.67", "Ga 0.00 0.42 -1.87", "Ga 3.95 0.64 -1.46", "Ga -3.95 0.64 -1.46", "As 2.08 -3.21 -1.60", "As -2.08 -3.21 -1.61"]}, "heaped": {"shape": "planar", "raised_atoms": 1, "distances_between_neighbours_ang": [2.51, 2.52, 2.72, 2.86, 2.86], "each_atom's_nearest_in_the_slab_ang": ["As 2.50", "As 2.48, Ga 2.70, Ga 2.70, As 2.73, As 2.73, Ga 2.85", "Ga 2.52, As 2.54", "Ga 2.52, As 2.54"], "heights_over_the_clean_slab's_highest_atom_but_H_ang": [1.66, -0.33, 0.9, 0.9], "largest_move_of_a_slab_atom_but_H_ang": 1.35, "atoms'_Hirshfeld_moments_muB": [0.0, 0.0, 0.0, 0.0], "moment_of_the_cell_muB": 0.0, "highest_filled_and_lowest_empty_level_on_the_mesh_from_the_vacuum_eV": [-4.99, -3.65], "binding_within_the_cluster_lifted_off_and_frozen_eV": 6.24, "binding_of_that_frozen_cluster_to_the_slab_eV": 5.38, "distance_to_its_periodic_image_ang": 7.4, "atoms_from_its_middle_ang": ["Al 0.00 -0.80 0.88", "Al 0.00 1.05 -1.11", "Al -2.30 -0.12 0.12", "Al 2.30 -0.12 0.12"], "nearest_slab_atoms_ang": ["As 0.00 3.50 -0.69", "As 0.00 -2.32 -1.11", "Ga 2.40 2.24 -0.77", "Ga -2.40 2.24 -0.76", "As -3.90 -1.89 -0.76", "As 3.90 -1.89 -0.76", "As -1.93 0.69 -3.01", "As 1.93 0.69 -3.01", "Ga 0.00 -0.90 -3.19"]}}, "states_in_HSE06+D3(BJ)": {"flat": {"moment_of_the_cell_muB": 0.0, "highest_filled_and_lowest_empty_level_on_the_mesh_from_the_vacuum_eV": [-4.96, -3.35]}, "heaped": {"moment_of_the_cell_muB": 0.0, "highest_filled_and_lowest_empty_level_on_the_mesh_from_the_vacuum_eV": [-5.08, -3.42]}, "clean slab": {"band_edges_from_the_vacuum_on_a_2x2_mesh_through_Gamma_eV": [-5.33, -4.0]}, "D3's_part_of_heaped_less_flat_which_can_jump_with_coordination_eV": -0.19}, "lone_adatom": {"binding_against_the_free_atom_eV": {"r²SCAN+rVV10": 2.3, "PBEsol": 2.52, "rev-vdW-DF2": 2.16, "HSE06+D3(BJ)": 2.3}, "in_r²SCAN+rVV10": {"each_atom's_nearest_in_the_slab_ang": ["Ga 2.63, As 2.80, As 2.81"], "heights_over_the_clean_slab's_highest_atom_but_H_ang": [1.06], "largest_move_of_a_slab_atom_but_H_ang": 0.63, "bader_charge_e": 0.79, "atoms'_Hirshfeld_moments_muB": [0.4], "moment_of_the_cell_muB": 1.0, "highest_filled_and_lowest_empty_level_on_the_mesh_from_the_vacuum_eV": [-4.47, -3.78]}}, "free_atom's_unpaired_electrons": {"r²SCAN+rVV10": 1.0, "PBEsol": 1.0, "rev-vdW-DF2": 1.0, "HSE06+D3(BJ)": 1.0}, "bulk_metal_cohesive_energy_eV": {"r²SCAN+rVV10": 3.74, "PBEsol": 3.81, "rev-vdW-DF2": 3.35}, "clean_slab_in_r²SCAN+rVV10": {"band_edges_from_the_vacuum_on_a_2x2_mesh_through_Gamma_eV": [-5.17, -4.16]}, "other_runs": "Those of the lone adatom, the clean slab and the other references are in this pair's record of two atoms, and each smaller cluster's in its own.", "notes_on_the_results": {"doubts": ["Under the heaped cluster of 3, a slab atom over 4.5 Å away moved by 0.5 Å, so its energy may include a change of the surface itself.", "An atom of the heaped cluster of 3 lies 0.6 Å below the slab's highest atom but H, and so in the surface or a hollow of it.", "Under the heaped cluster, a slab atom over 4.5 Å away moved by 1.3 Å, so its energy may include a change of the surface itself.", "The program questioned the state or energy of the heaped cluster in HSE06+D3(BJ) (dispersion_reference_change)."]}, "run_times": ["relaxations with a learned potential, and not DFT, 5 runs (64 atoms): 1 to 6 s each on one shared H100.", "search for a cluster's structures on the learned potential PET-MAD-S v1.6.0 (64 atoms): 318 s on 8 vCPUs (AMD EPYC).", "search for a cluster's structures on the learned potential PET-OMat-S v1.0.0 (64 atoms): 288 s on 8 vCPUs (AMD EPYC).", "r²SCAN+rVV10 points of a first look at a cluster, in the DFT code, 6 runs (64 atoms): 95 to 236 s each on 8 vCPUs (AMD EPYC, AMD EPYC 9755, Intel Xeon).", "r²SCAN+rVV10 points of a first look at a cluster (first steps chosen on PET-MAD-S v1.6.0, corrected to them), in the DFT code, 8 runs (64 atoms): 176 to 404 s each on 8 vCPUs (AMD EPYC, AMD EPYC 9755, Intel Xeon).", "r²SCAN+rVV10 points of a first look at a cluster (first steps chosen on PET-OMat-S v1.0.0, corrected to them), in the DFT code, 6 runs (64 atoms): 180 to 306 s each on 8 vCPUs (AMD EPYC 9755, Intel Xeon).", "r²SCAN+rVV10 points that relax a cluster, in the DFT code (64 atoms): 29 s on 8 vCPUs (AMD EPYC).", "r²SCAN+rVV10 points that relax a cluster (first steps chosen on PET-OMat-S v1.0.0, corrected to them), in the DFT code, 2 runs (64 atoms): 61 to 199 s each on 8 vCPUs (AMD EPYC 9755, Intel Xeon).", "r²SCAN+rVV10 points that relax a cluster, with the search for lower states, in the DFT code (64 atoms): 220 s on 16 vCPUs (AMD EPYC).", "r²SCAN+rVV10 points that relax a cluster, with the search for lower states (first steps chosen on PET-OMat-S v1.0.0, corrected to them), in the DFT code (64 atoms): 241 s on 16 vCPUs (AMD EPYC).", "PBEsol points that relax a cluster, with the search for lower states, in the DFT code (64 atoms): 144 s on 16 vCPUs (Intel Xeon 6975P-C).", "rev-vdW-DF2 points that relax a cluster, with the search for lower states, in the DFT code (64 atoms): 219 s on 16 vCPUs (Intel Xeon).", "HSE06+D3(BJ) single point of a cluster on its slab, with the search for lower states, in the DFT code, 2 runs (64 atoms): 1,374 to 2,027 s each on 32 vCPUs (AMD EPYC 9755, Intel Xeon).", "r²SCAN+rVV10 single points of a cluster lifted off its slab, with the search for lower states, in the DFT code, 2 runs (4 atoms): 228 to 297 s each on 8 vCPUs (AMD EPYC, Intel Xeon).", "PBEsol points that relax a cluster, with the search for lower states (first steps chosen on PET-OMat-S v1.0.0, corrected to them), in the DFT code (64 atoms): 249 s on 16 vCPUs (Intel Xeon).", "rev-vdW-DF2 points that relax a cluster, with the search for lower states (first steps chosen on PET-OMat-S v1.0.0, corrected to them), in the DFT code (64 atoms): 163 s on 16 vCPUs (Intel Xeon)."]}